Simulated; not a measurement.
{"series": "Adsorption of InMe3 on bare oxides", "what_changes": "the oxide", "about": "These values are gathered from the members' own records, and the series may have further members that aren't given here. A pair of members is compared in the methods that have both. The methods disagree on it if two put it in opposite orders, each by more than any stated margin, and it's otherwise too close to tell if one is within that margin. Signs are counted likewise. A percentage is null where the mean size is within the margin. Agreement between methods doesn't show that they're right.", "quantities": [{"quantity": "adsorption energy, in eV", "methods_and_checks": ["Plane-wave PAW DFT, with one adsorbate in a periodic slab's cell. A learned potential proposed the poses, r²SCAN+rVV10 relaxed the best, and the other functionals took its lowest structure, which they relaxed again on metals and left as it was elsewhere, so another form may be lower in them. Each value is for the lowest structure found in which the adsorbate stays whole, counted from the clean slab and the free adsorbate, and is negative for binding. A member that reacted in every start, or in effect in its lowest structure, is missing. Reactions weren't searched for and no barrier was calculated, so a member with no remark on a lower product may be only metastable too. Members can also differ in their cell, as each one's coverage shows, and unlike surfaces in their slab's thickness and in how fully they're ended."], "members": [{"member": "bare MgO(100)", "note": "0.7 per nm²; In bonded to the surface's O at 2.30 Å; its class is unchecked against measurements", "r²SCAN+rVV10": -1.31, "rev-vdW-DF2": -0.97, "RPBE-D3": -1.31, "HSE06-D3": -1.57, "ωB97M-V": -1.31}, {"member": "bare α-quartz SiO₂(0001), closed by siloxane bridges", "note": "0.7 per nm²; In partly bonded to the surface's O at 2.76 Å; its class is unchecked against measurements", "r²SCAN+rVV10": -0.55, "rev-vdW-DF2": -0.44, "RPBE-D3": -0.49, "HSE06-D3": -0.63, "ωB97M-V": -0.58}, {"member": "bare anatase TiO₂(101)", "note": "0.9 per nm²; In bonded to the surface's O at 2.35 Å; its class is unchecked against measurements", "r²SCAN+rVV10": -1.2, "rev-vdW-DF2": -0.89, "RPBE-D3": -1.02, "HSE06-D3": -1.28, "ωB97M-V": -1.18}, {"member": "bare Cu₂O(111)", "note": "0.8 per nm²; C bonded to the surface's Cu at 1.93 Å, with 1 In–C bond much stretched; counted from a metastable form of the clean slab; its class is unchecked against measurements; its own record has a doubt", "r²SCAN+rVV10": -2.24, "rev-vdW-DF2": -1.9, "RPBE-D3": -2.13, "HSE06-D3": -2.3, "ωB97M-V": -2.23}, {"member": "bare wurtzite ZnO(10-10)", "note": "0.7 per nm²; C bonded to the surface's Zn at 2.04 Å, with 1 In–C bond much stretched; the search also met a lower product of a reaction, at -2.08 eV in r²SCAN+rVV10; its class is unchecked against measurements; its own record has a doubt", "r²SCAN+rVV10": -1.92, "rev-vdW-DF2": -1.64, "RPBE-D3": -1.8, "HSE06-D3": -1.94, "ωB97M-V": -1.85}, {"member": "bare bixbyite Y₂O₃(111)", "note": "0.5 per nm²; In bonded to the surface's O at 2.17 Å; its class is unchecked against measurements", "r²SCAN+rVV10": -2.12, "rev-vdW-DF2": -1.74, "RPBE-D3": -1.64, "HSE06-D3": -2.24, "ωB97M-V": -2.14}, {"member": "bare monoclinic ZrO₂(-111)", "note": "0.8 per nm²; In bonded to the surface's O at 2.18 Å; its class is unchecked against measurements", "r²SCAN+rVV10": -1.51, "rev-vdW-DF2": -1.14, "RPBE-D3": -1.05, "HSE06-D3": -1.62, "ωB97M-V": -1.55}, {"member": "bare α-MoO₃(010)", "note": "0.8 per nm²; In bonded to the surface's O at 2.38 Å; the search also met a lower product of a reaction, at -1.93 eV in r²SCAN+rVV10; that product may have a partly filled band, so its energy may depend more than usual on the coverage; its class is unchecked against measurements; its own record has a doubt", "r²SCAN+rVV10": -0.64, "rev-vdW-DF2": -0.53, "RPBE-D3": -0.46, "HSE06-D3": -0.47}, {"member": "bare bixbyite In₂O₃(111)", "note": "0.6 per nm²; In bonded to the surface's O at 2.19 Å; the search also met a lower product of a reaction, at -2.16 eV in r²SCAN+rVV10; that product may have a partly filled band, so its energy may depend more than usual on the coverage; its class is unchecked against measurements; its own record has a doubt", "r²SCAN+rVV10": -1.64, "rev-vdW-DF2": -1.22, "RPBE-D3": -1.02, "HSE06-D3": -1.63, "ωB97M-V": -1.61}, {"member": "bare hexagonal La₂O₃(0001)", "note": "0.8 per nm²; In bonded to the surface's O at 2.21 Å; its class is unchecked against measurements", "r²SCAN+rVV10": -1.73, "rev-vdW-DF2": -1.36, "RPBE-D3": -1.15, "HSE06-D3": -1.95, "ωB97M-V": -1.74}, {"member": "bare monoclinic HfO₂(-111)", "note": "0.8 per nm²; In bonded to the surface's O at 2.16 Å; its class is unchecked against measurements", "r²SCAN+rVV10": -1.58, "rev-vdW-DF2": -1.16, "RPBE-D3": -1.03, "HSE06-D3": -1.65, "ωB97M-V": -1.61}, {"member": "bare monoclinic WO₃(001)", "note": "0.9 per nm²; C bonded to the surface's W at 2.30 Å, with 1 In–C bond much stretched; the search also met a lower product of a reaction, at -2.29 eV in r²SCAN+rVV10; that product may have a partly filled band, so its energy may depend more than usual on the coverage; its class is unchecked against measurements; its own record has a doubt", "r²SCAN+rVV10": -1.09, "rev-vdW-DF2": -0.78, "RPBE-D3": -0.42, "HSE06-D3": -0.79, "ωB97M-V": -0.95}], "agreement": {"margin": 0.05, "all methods": {"on_each_member's_sign": {"agree": 12, "disagree": 0}, "on_each_pair's_order": {"agree": 51, "disagree": 7, "too_close_to_tell": 8}}, "rev-vdW-DF2 against r²SCAN+rVV10": {"on_each_member's_sign": {"agree": 12, "disagree": 0}, "on_each_pair's_order": {"agree": 65, "disagree": 0, "too_close_to_tell": 1}, "mean_difference": 0.313, "mean_absolute_difference_as_percent_of_the_mean_size": 21.4, "mean_absolute_difference_in_changes_between_members_as_percent_of_their_mean_size": 17.8}, "RPBE-D3 against r²SCAN+rVV10": {"on_each_member's_sign": {"agree": 12, "disagree": 0}, "on_each_pair's_order": {"agree": 52, "disagree": 6, "too_close_to_tell": 8}, "mean_difference": 0.334, "mean_absolute_difference_as_percent_of_the_mean_size": 22.9, "mean_absolute_difference_in_changes_between_members_as_percent_of_their_mean_size": 45.9}, "HSE06-D3 against r²SCAN+rVV10": {"on_each_member's_sign": {"agree": 12, "disagree": 0}, "on_each_pair's_order": {"agree": 60, "disagree": 1, "too_close_to_tell": 5}, "mean_difference": -0.045, "mean_absolute_difference_as_percent_of_the_mean_size": 8.6, "mean_absolute_difference_in_changes_between_members_as_percent_of_their_mean_size": 26.8}, "ωB97M-V against r²SCAN+rVV10": {"on_each_member's_sign": {"agree": 11, "disagree": 0}, "on_each_pair's_order": {"agree": 54, "disagree": 0, "too_close_to_tell": 1}, "mean_difference": 0.0127, "mean_absolute_difference_as_percent_of_the_mean_size": 2.4, "mean_absolute_difference_in_changes_between_members_as_percent_of_their_mean_size": 10.1}}}]}